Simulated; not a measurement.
{"formula": "Y5AuSn3", "space_group": "P6_3/mcm", "property": "Bader charges", "method": {"name": "r²SCAN, with Bader's analysis of the density", "program": "our DFT code", "known_error": "In our tests on over 100 crystals, our DFT code's and VASP's mean charges of an element differed by 0.01 e in the median, and by about 0.3 e at most, in perchlorates, where our DFT code's match a calculation with all the electrons."}, "notes": ["Sites are numbered by element in the order of the structure's list, and are given only where an element's atoms differ by 0.05 e or more.", "A Bader charge is not an oxidation state: in a salt it's usually smaller, and in an alloy it also counts how the atoms share the space.", "Our own script averages the atoms' charges, and gives any maximum of the density on a bond between two like atoms of a non-metal or metalloid to those atoms.", "Electrons between the atoms, as in an electride, count as an atom's unless the density has a maximum there.", "The values leave out spin–orbit coupling."], "caution": "The crystal's structure or ground state is in some doubt; see the notes after the results.", "values": {"mean_charges_e": {"Y": 1.54, "Au": -1.39, "Sn": -2.11}, "charges_of_unlike_sites_e": {"Y1": 1.43, "Y2": 1.62}, "mean_basin_volumes_Å3": {"Y": 17.8, "Au": 29.0, "Sn": 41.7}}, "structure": {"cell": {"a": 9.152, "c": 6.703}, "sites": [["Y", "4d", "1/3", "2/3", 0], ["Y", "6g", 0.2644, 0, 0.25], ["Au", "2b", 0, 0, 0], ["Sn", "6g", 0.6114, 0, 0.25]], "relaxed_in": "r²SCAN", "starting_structure": "a guess, made by putting other elements into another crystal's structure, and relaxing or resizing it with learned potentials"}, "ground_state": {"method": "r²SCAN", "program": "our DFT code", "energy_above_hull_meV_per_atom": 15, "magnetic_order": "ferromagnetic", "kind_of_order_is_decided_in_this_method": false}, "notes_on_the_results": {"notes": ["The remaining notes are on the crystal's structure and ground state.", "The magnetic order is undecided, since the lowest states are too close to rank with confidence. DFT often gives a metal weak moments that the real one lacks, so this one's may not be real."]}, "run_times": {"this_property": ["Our DFT code, r²SCAN single point with Bader charges, 2 runs (18 atoms, 288 k-points, spin-polarised): 74 s to 3.0 min each on 16 vCPUs (AMD EPYC)."]}}